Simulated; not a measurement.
{"series": "added HX (3.8 per nm², or 1/3 for each (1×1) cell of the unreconstructed face), on GaN(0001), with OH on three in four of the top Ga atoms and H₂O on the rest", "what_changes": "the halogen X", "about": "These values are gathered from the members' own records, and the series may have further members that aren't given here. A pair of members is compared in the methods that have both. The methods disagree on it if two put it in opposite orders, each by more than any stated margin, and it's otherwise too close to tell if one is within that margin. Signs are counted likewise. A percentage is null where the mean size is within the margin. Agreement between methods doesn't show that they're right.", "quantities": [{"quantity": "the mean energy of HX(g) → HX(surface, split or whole), in eV", "methods_and_checks": ["r²SCAN+rVV10, on the lowest structures that a search on learned potentials and DFT's relaxations found. A mean or a change counts from the starting surface. RPBE, rev-vdW-DF2 and HSE06 are single points on the r²SCAN+rVV10 structures and lattice, and of those only rev-vdW-DF2 has dispersion. The cell keeps the untreated lattice, so a modified layer can be strained. Energies have no zero-point, thermal or spin–orbit terms, and none is a barrier. These values haven't been checked against measurements. "], "members": [{"member": "F", "note": "Back bonds broken in the cell: 8. Added atoms that lie beneath a neighbour, other than H on N, O or a halogen: 0. Atoms other than H, N, O, S and halogens that lie over 1.2 Å from the starting places that they best match: 2 Ga (up to 5.7 Å; 2 lifted by over 1.5 Å, and at most 2.9). Still whole: 0 of the 4 HF. New bonds among the surface's own atoms: 1 Ga–N. New bonds to the starting surface's terminal groups aren't counted, though those can take part. The starting surface had 1 H₂O more. Formed, and still on the surface: 1 NH₃ (1 bonded to an atom of the surface). Its own record lists a doubt.", "r²SCAN+rVV10": -1.54, "RPBE": -1.16, "rev-vdW-DF2": -1.31, "HSE06": -1.39}, {"member": "Cl", "note": "Back bonds broken in the cell: 7. Added atoms that lie beneath a neighbour, other than H on N, O or a halogen: 0. Atoms other than H, N, O, S and halogens that lie over 1.2 Å from the starting places that they best match: 2 Ga (up to 4.9 Å; 2 lifted by over 1.5 Å, and at most 2.9). Still whole: 0 of the 4 HCl. New bonds to the starting surface's terminal groups aren't counted, though those can take part. The starting surface had 1 H₂O more. Formed, and still on the surface: 1 NH₃ (1 bonded to an atom of the surface). Its own record lists a doubt.", "RPBE": -1.17, "rev-vdW-DF2": -1.49, "HSE06": -1.49}]}, {"quantity": "the rise of the vacuum level over the slab's inside, in eV", "methods_and_checks": ["r²SCAN+rVV10, on the lowest structures that a search on learned potentials and DFT's relaxations found. A mean or a change counts from the starting surface. RPBE, rev-vdW-DF2 and HSE06 are single points on the r²SCAN+rVV10 structures and lattice, and of those only rev-vdW-DF2 has dispersion. The cell keeps the untreated lattice, so a modified layer can be strained. Energies have no zero-point, thermal or spin–orbit terms, and none is a barrier. These values haven't been checked against measurements. A rebuilt layer's shift of levels depends on the structure that its search ended in, which all the methods share. In 76 such layers a second search moved it by a mean 22% (0.24 eV) in r²SCAN+rVV10, and by up to 2 eV, with a change of sign. It moved 78 plain overlayers' shifts by a mean 4%, and seven of those by 0.05 to 0.5 eV."], "members": [{"member": "F", "note": "Its own record lists a doubt.", "RPBE": 0.73, "rev-vdW-DF2": 0.72, "HSE06": 0.78}, {"member": "Cl", "note": "Its own record lists a doubt.", "RPBE": 0.33, "rev-vdW-DF2": 0.29}]}, {"quantity": "the energy to take off GaX₃(g), in eV", "methods_and_checks": ["r²SCAN+rVV10. Each value is one local removal from the lowest structure that a search found, with ligands from within 5 Å. What stays behind was only relaxed, so a value is an upper bound, and can jump by several eV between members with the atom that was within reach and how well its hole heals. All the methods share those structures, so their agreement doesn't make such a jump a trend in etching. None has been checked against a measurement. RPBE, rev-vdW-DF2 and HSE06 are single points on the r²SCAN+rVV10 structures and lattice, and of those only rev-vdW-DF2 has dispersion. The cell keeps the untreated lattice, so a modified layer can be strained. Energies have no zero-point, thermal or spin–orbit terms, and none is a barrier."], "members": [{"member": "F", "note": "Bonds cut: 3 Ga–O, 1 Ga–N and 2 Ga–F. It had 2 of its 3 ligands, and took 1 from other atoms. Its own record lists a doubt.", "RPBE": 2.23, "rev-vdW-DF2": 3.41, "HSE06": 3.45}, {"member": "Cl", "note": "Bonds cut: 3 Ga–O and 1 Ga–Cl. It had 1 of its 3 ligands, and took 2 from other atoms. Its own record lists a doubt.", "RPBE": 2.46, "rev-vdW-DF2": 4.24, "HSE06": 3.8}]}, {"quantity": "the energy to take off NH₃(g), in eV", "methods_and_checks": ["r²SCAN+rVV10. Each value is one local removal from the lowest structure that a search found, with ligands from within 5 Å. What stays behind was only relaxed, so a value is an upper bound, and can jump by several eV between members with the atom that was within reach and how well its hole heals. All the methods share those structures, so their agreement doesn't make such a jump a trend in etching. None has been checked against a measurement. RPBE, rev-vdW-DF2 and HSE06 are single points on the r²SCAN+rVV10 structures and lattice, and of those only rev-vdW-DF2 has dispersion. The cell keeps the untreated lattice, so a modified layer can be strained. Energies have no zero-point, thermal or spin–orbit terms, and none is a barrier."], "members": [{"member": "F", "note": "Bonds cut: 1 Ga–N. It had 3 of its 3 ligands already. Its own record lists a doubt.", "RPBE": 1.02, "rev-vdW-DF2": 1.52, "HSE06": 1.38}, {"member": "Cl", "note": "Bonds cut: 1 Ga–N. It had 3 of its 3 ligands already. Its own record lists a doubt.", "RPBE": 0.8, "rev-vdW-DF2": 1.3, "HSE06": 1.15}]}]}